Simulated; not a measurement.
{"formula": "Sr3ThTe7", "space_group": "Imm2", "property": "Bader charges", "method": {"name": "r²SCAN+rVV10, with Bader's analysis of the density", "program": "our DFT code", "known_error": "In our tests on over 100 crystals, our DFT code's and VASP's mean charges of an element differed by 0.01 e in the median, and by about 0.3 e at most, in perchlorates, where our DFT code's match a calculation with all the electrons."}, "notes": ["Sites are numbered by element in the order of the structure's list, and are given only where an element's atoms differ by 0.05 e or more.", "A Bader charge is not an oxidation state: in a salt it's usually smaller, and in an alloy it also counts how the atoms share the space.", "Our own script averages the atoms' charges, and gives any maximum of the density on a bond between two like atoms of a non-metal or metalloid to those atoms.", "Electrons between the atoms, as in an electride, count as an atom's unless the density has a maximum there.", "The values leave out spin–orbit coupling."], "structure": {"cell": {"a": 6.108, "b": 12.793, "c": 9.945}, "sites": [["Sr", "2a", 0, 0, 0], ["Sr", "4d", 0, 0.2661, 0.2873], ["Th", "2b", 0, 0.5, 0.9072], ["Te", "2a", 0, 0, 0.3333], ["Te", "4c", 0.2563, 0, 0.6993], ["Te", "4d", 0, 0.2576, 0.9467], ["Te", "4d", 0, 0.393, 0.6042]], "relaxed_in": "r²SCAN+rVV10", "starting_structure": "a guess, made by putting other elements into a structure that a learned potential had relaxed, and scaling its cell"}, "values": {"mean_charges_e": {"Sr": 1.49, "Th": 2.03, "Te": -0.93}, "charges_of_unlike_sites_e": {"Te1": -1.23, "Te2": -0.74, "Te3": -1.26, "Te4": -0.64}, "mean_basin_volumes_Å3": {"Sr": 20.8, "Th": 22.8, "Te": 43.3}}, "ground_state": {"method": "r²SCAN+rVV10", "program": "our DFT code", "energy_above_hull_meV_per_atom": 77, "magnetic_order": "none"}, "run_times": {"this_property": ["Our DFT code, r²SCAN+rVV10 single point with Bader charges (11 atoms, 256 k-points): 46 s on 16 vCPUs (Intel Xeon)."]}}